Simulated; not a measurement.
{"formula": "Lu5Y3O12", "space_group": "I2_12_12_1", "property": "Raman spectrum", "method": {"name": "harmonic modes at Γ, from force constants, Born charges and Raman tensors by perturbation theory in r²SCAN, with Placzek's formula for a powder's areas at 532 nm and 300 K, off resonance", "program": "The DFT code, with our own scripts for the modes, their symmetries and their areas", "known_error": "In our tests on 40 insulators, half of 110 measured Raman lines were met within 1.4%, and nine in ten within 7%; the line of largest area was the one that is measured strongest in 8 of 10 crystals (whose spectra we took from memory), and no efficiency was set against a measured one."}, "notes": ["Strongest means of largest area. Widths aren't calculated, and a narrow line may stand taller.", "Only a few kinds of bond are examined in naming a mode's motion, so it may also stretch others.", "Stability away from Γ wasn't calculated.", "The remaining notes are on the crystal's structure and ground state.", "The gap in r²SCAN is typically 20 to 30% too narrow, by our tests."], "caution": "Some of these results are doubtful; see the notes after them.", "values": {"lines_allowed_by_symmetry": 117, "strongest_line_cm-1": 389, "strongest_line_percent_of_area": 22, "strongest_line_efficiency_1e-9_per_cm_per_sr": 37, "total_efficiency_1e-9_per_cm_per_sr": 170, "lines": [{"frequency_cm-1": 97, "symmetry": "B2", "area_percent_of_strongest": 4, "kinetic_energy_and_motion": "Lu 94%"}, {"frequency_cm-1": 97, "symmetry": "A", "area_percent_of_strongest": "<1", "kinetic_energy_and_motion": "Y 48%, Lu 46%"}, {"frequency_cm-1": 98, "symmetry": "B3", "area_percent_of_strongest": 1, "kinetic_energy_and_motion": "Lu 77%, Y 18%"}, {"frequency_cm-1": 99, "symmetry": "B3", "area_percent_of_strongest": 2, "kinetic_energy_and_motion": "Lu 89%"}, {"frequency_cm-1": 100, "symmetry": "B1", "area_percent_of_strongest": 3, "kinetic_energy_and_motion": "Lu 84%"}, {"frequency_cm-1": 100, "symmetry": "B2", "area_percent_of_strongest": "<1", "kinetic_energy_and_motion": "Lu 72%, Y 22%"}, {"frequency_cm-1": 102, "symmetry": "B3", "area_percent_of_strongest": "<1", "kinetic_energy_and_motion": "Lu 88%"}, {"frequency_cm-1": 103, "symmetry": "B1", "area_percent_of_strongest": 2, "kinetic_energy_and_motion": "Lu 84%"}, {"frequency_cm-1": 105, "symmetry": "A", "area_percent_of_strongest": "<1", "kinetic_energy_and_motion": "Lu 77%, Y 18%"}, {"frequency_cm-1": 105, "symmetry": "B2", "area_percent_of_strongest": "<1", "kinetic_energy_and_motion": "Lu 88%"}, {"frequency_cm-1": 108, "symmetry": "A", "area_percent_of_strongest": 2, "kinetic_energy_and_motion": "Lu 77%, Y 18%"}, {"frequency_cm-1": 110, "symmetry": "B1", "area_percent_of_strongest": "<1", "kinetic_energy_and_motion": "Lu 47%, Y 46%"}, {"frequency_cm-1": 121, "symmetry": "A", "area_percent_of_strongest": 9, "kinetic_energy_and_motion": "Lu 77%, Y 17%"}, {"frequency_cm-1": 126, "symmetry": "B1", "area_percent_of_strongest": "<1", "kinetic_energy_and_motion": "Lu 84%"}, {"frequency_cm-1": 127, "symmetry": "B2", "area_percent_of_strongest": "<1", "kinetic_energy_and_motion": "Lu 85%"}, {"frequency_cm-1": 132, "symmetry": "B3", "area_percent_of_strongest": "<1", "kinetic_energy_and_motion": "Lu 93%"}, {"frequency_cm-1": 133, "symmetry": "B2", "area_percent_of_strongest": "<1", "kinetic_energy_and_motion": "Lu 94%"}, {"frequency_cm-1": 133, "symmetry": "B1", "area_percent_of_strongest": "<1", "kinetic_energy_and_motion": "Lu 90%"}, {"frequency_cm-1": 136, "symmetry": "B1", "area_percent_of_strongest": "<1", "kinetic_energy_and_motion": "Lu 95%"}, {"frequency_cm-1": 136, "symmetry": "B3", "area_percent_of_strongest": "<1", "kinetic_energy_and_motion": "Lu 78%, Y 18%"}, {"frequency_cm-1": 140, "symmetry": "B2", "area_percent_of_strongest": "<1", "kinetic_energy_and_motion": "Lu 84%"}, {"frequency_cm-1": 141, "symmetry": "B2", "area_percent_of_strongest": "<1", "kinetic_energy_and_motion": "Lu 53%, Y 45%"}, {"frequency_cm-1": 143, "symmetry": "B3", "area_percent_of_strongest": "<1", "kinetic_energy_and_motion": "Y 51%, Lu 47%"}, {"frequency_cm-1": 144, "symmetry": "A", "area_percent_of_strongest": "<1", "kinetic_energy_and_motion": "Lu 96%"}, {"frequency_cm-1": 147, "symmetry": "B1", "area_percent_of_strongest": "<1", "kinetic_energy_and_motion": "Lu 52%, Y 46%"}, {"frequency_cm-1": 163, "symmetry": "A", "area_percent_of_strongest": 1, "kinetic_energy_and_motion": "Lu 49%, Y 45%"}, {"frequency_cm-1": 164, "symmetry": "B2", "area_percent_of_strongest": "<1", "kinetic_energy_and_motion": "Y 55%, Lu 38%"}, {"frequency_cm-1": 164, "symmetry": "B3", "area_percent_of_strongest": "<1", "kinetic_energy_and_motion": "Y 51%, Lu 45%"}, {"frequency_cm-1": 166, "symmetry": "B3", "area_percent_of_strongest": "<1", "kinetic_energy_and_motion": "Lu 52%, Y 42%"}, {"frequency_cm-1": 168, "symmetry": "B1", "area_percent_of_strongest": "<1", "kinetic_energy_and_motion": "Y 53%, Lu 41%"}, {"frequency_cm-1": 173, "symmetry": "B2", "area_percent_of_strongest": "<1", "kinetic_energy_and_motion": "Lu 95%"}, {"frequency_cm-1": 174, "symmetry": "B3", "area_percent_of_strongest": "<1", "kinetic_energy_and_motion": "Lu 61%, Y 32%"}, {"frequency_cm-1": 190, "symmetry": "B1", "area_percent_of_strongest": "<1", "kinetic_energy_and_motion": "Lu 56%, Y 37%"}, {"frequency_cm-1": 194, "symmetry": "B2", "area_percent_of_strongest": "<1", "kinetic_energy_and_motion": "Lu 49%, Y 43%"}, {"frequency_cm-1": 200, "symmetry": "B1", "area_percent_of_strongest": "<1", "kinetic_energy_and_motion": "Y 66%, Lu 29%"}, {"frequency_cm-1": 201, "symmetry": "A", "area_percent_of_strongest": "<1", "kinetic_energy_and_motion": "Y 61%, Lu 32%"}, {"frequency_cm-1": 204, "symmetry": "B3", "area_percent_of_strongest": "<1", "kinetic_energy_and_motion": "Y 59%, Lu 30%"}, {"frequency_cm-1": 217, "symmetry": "B3", "area_percent_of_strongest": "<1", "kinetic_energy_and_motion": "Y 66%, Lu 20%"}, {"frequency_cm-1": 220, "symmetry": "B2", "area_percent_of_strongest": "<1", "kinetic_energy_and_motion": "Y 65%, Lu 21%"}, {"frequency_cm-1": 220, "symmetry": "A", "area_percent_of_strongest": "<1", "kinetic_energy_and_motion": "Y 72%, Lu 19%"}, {"frequency_cm-1": 235, "symmetry": "B1", "area_percent_of_strongest": "<1", "kinetic_energy_and_motion": "Y 73%, O 21%"}, {"frequency_cm-1": 235, "symmetry": "A", "area_percent_of_strongest": "<1", "kinetic_energy_and_motion": "Y 84%"}, {"frequency_cm-1": 251, "symmetry": "B1", "area_percent_of_strongest": "<1", "kinetic_energy_and_motion": "Y 48%, Lu 40%"}, {"frequency_cm-1": 257, "symmetry": "B2", "area_percent_of_strongest": "<1", "kinetic_energy_and_motion": "Y 65%, Lu 28%"}, {"frequency_cm-1": 261, "symmetry": "B3", "area_percent_of_strongest": "<1", "kinetic_energy_and_motion": "Y 69%, Lu 25%"}, {"frequency_cm-1": 280, "symmetry": "B2", "area_percent_of_strongest": "<1", "kinetic_energy_and_motion": "O 85%; stretches Lu–O"}, {"frequency_cm-1": 284, "symmetry": "B3", "area_percent_of_strongest": "<1", "kinetic_energy_and_motion": "O 84%; stretches Lu–O"}, {"frequency_cm-1": 289, "symmetry": "B1", "area_percent_of_strongest": "<1", "kinetic_energy_and_motion": "O 75%, Y 21%; stretches Lu–O"}, {"frequency_cm-1": 309, "symmetry": "B1", "area_percent_of_strongest": "<1", "kinetic_energy_and_motion": "O 97%; stretches Lu–O"}, {"frequency_cm-1": 310, "symmetry": "B3", "area_percent_of_strongest": "<1", "kinetic_energy_and_motion": "O 96%; stretches Lu–O"}, {"frequency_cm-1": 312, "symmetry": "B2", "area_percent_of_strongest": 1, "kinetic_energy_and_motion": "O 97%; stretches Lu–O"}, {"frequency_cm-1": 315, "symmetry": "A", "area_percent_of_strongest": "<1", "kinetic_energy_and_motion": "O 95%; stretches Y–O"}, {"frequency_cm-1": 317, "symmetry": "B2", "area_percent_of_strongest": "<1", "kinetic_energy_and_motion": "O 98%; stretches Lu–O"}, {"frequency_cm-1": 321, "symmetry": "B3", "area_percent_of_strongest": 2, "kinetic_energy_and_motion": "O 95%; stretches Lu–O"}, {"frequency_cm-1": 322, "symmetry": "B3", "area_percent_of_strongest": "<1", "kinetic_energy_and_motion": "O 85%; stretches Lu–O and Y–O"}, {"frequency_cm-1": 323, "symmetry": "B1", "area_percent_of_strongest": "<1", "kinetic_energy_and_motion": "O 87%"}, {"frequency_cm-1": 324, "symmetry": "B2", "area_percent_of_strongest": "<1", "kinetic_energy_and_motion": "O 89%; stretches Y–O and Lu–O"}, {"frequency_cm-1": 325, "symmetry": "B1", "area_percent_of_strongest": 1, "kinetic_energy_and_motion": "O 94%"}, {"frequency_cm-1": 329, "symmetry": "A", "area_percent_of_strongest": 10, "kinetic_energy_and_motion": "O 99%; stretches Lu–O"}, {"frequency_cm-1": 332, "symmetry": "B2", "area_percent_of_strongest": "<1", "kinetic_energy_and_motion": "O 91%; stretches Lu–O and Y–O"}, {"frequency_cm-1": 333, "symmetry": "B3", "area_percent_of_strongest": "<1", "kinetic_energy_and_motion": "O 93%"}, {"frequency_cm-1": 335, "symmetry": "A", "area_percent_of_strongest": 8, "kinetic_energy_and_motion": "O 98%; stretches Lu–O and Y–O"}, {"frequency_cm-1": 337, "symmetry": "B1", "area_percent_of_strongest": "<1", "kinetic_energy_and_motion": "O 91%; stretches Y–O and Lu–O"}, {"frequency_cm-1": 355, "symmetry": "B3", "area_percent_of_strongest": "<1", "kinetic_energy_and_motion": "O 97%; stretches Lu–O and Y–O"}, {"frequency_cm-1": 355, "symmetry": "B2", "area_percent_of_strongest": "<1", "kinetic_energy_and_motion": "O 98%; stretches Lu–O"}, {"frequency_cm-1": 356, "symmetry": "B1", "area_percent_of_strongest": "<1", "kinetic_energy_and_motion": "O 98%; stretches Lu–O and Y–O"}, {"frequency_cm-1": 356, "symmetry": "B3", "area_percent_of_strongest": 1, "kinetic_energy_and_motion": "O 97%; stretches Lu–O"}, {"frequency_cm-1": 358, "symmetry": "B1", "area_percent_of_strongest": "<1", "kinetic_energy_and_motion": "O 98%"}, {"frequency_cm-1": 358, "symmetry": "B2", "area_percent_of_strongest": "<1", "kinetic_energy_and_motion": "O 98%; stretches Lu–O and Y–O"}, {"frequency_cm-1": 360, "symmetry": "A", "area_percent_of_strongest": "<1", "kinetic_energy_and_motion": "O 96%; stretches Lu–O"}, {"frequency_cm-1": 366, "symmetry": "A", "area_percent_of_strongest": "<1", "kinetic_energy_and_motion": "O 96%; stretches Lu–O and Y–O"}, {"frequency_cm-1": 368, "symmetry": "A", "area_percent_of_strongest": "<1", "kinetic_energy_and_motion": "O 96%; stretches Lu–O"}, {"frequency_cm-1": 372, "symmetry": "B1", "area_percent_of_strongest": "<1", "kinetic_energy_and_motion": "O 92%; stretches Y–O"}, {"frequency_cm-1": 375, "symmetry": "B3", "area_percent_of_strongest": 1, "kinetic_energy_and_motion": "O 91%; stretches Y–O"}, {"frequency_cm-1": 376, "symmetry": "B2", "area_percent_of_strongest": 3, "kinetic_energy_and_motion": "O 91%; stretches Y–O"}, {"frequency_cm-1": 384, "symmetry": "B2", "area_percent_of_strongest": 92, "kinetic_energy_and_motion": "O 96%; stretches Lu–O"}, {"frequency_cm-1": 388, "symmetry": "A", "area_percent_of_strongest": 10, "kinetic_energy_and_motion": "O 97%; stretches Y–O and Lu–O"}, {"frequency_cm-1": 389, "symmetry": "B1", "area_percent_of_strongest": 86, "kinetic_energy_and_motion": "O 96%; stretches Lu–O and Y–O"}, {"frequency_cm-1": 389, "symmetry": "B3", "area_percent_of_strongest": 100, "kinetic_energy_and_motion": "O 95%; stretches Y–O and Lu–O"}, {"frequency_cm-1": 393, "symmetry": "A", "area_percent_of_strongest": 11, "kinetic_energy_and_motion": "O 96%; stretches Y–O"}, {"frequency_cm-1": 402, "symmetry": "A", "area_percent_of_strongest": "<1", "kinetic_energy_and_motion": "O 93%; stretches Y–O"}, {"frequency_cm-1": 408, "symmetry": "A", "area_percent_of_strongest": "<1", "kinetic_energy_and_motion": "O 93%; stretches Y–O"}, {"frequency_cm-1": 408, "symmetry": "B2", "area_percent_of_strongest": 2, "kinetic_energy_and_motion": "O 97%; stretches Lu–O"}, {"frequency_cm-1": 409, "symmetry": "B1", "area_percent_of_strongest": "<1", "kinetic_energy_and_motion": "O 97%; stretches Lu–O"}, {"frequency_cm-1": 410, "symmetry": "B3", "area_percent_of_strongest": "<1", "kinetic_energy_and_motion": "O 98%; stretches Lu–O"}, {"frequency_cm-1": 419, "symmetry": "B2", "area_percent_of_strongest": "<1", "kinetic_energy_and_motion": "O 99%; stretches Lu–O"}, {"frequency_cm-1": 420, "symmetry": "B1", "area_percent_of_strongest": "<1", "kinetic_energy_and_motion": "O 99%; stretches Lu–O"}, {"frequency_cm-1": 422, "symmetry": "B3", "area_percent_of_strongest": "<1", "kinetic_energy_and_motion": "O 99%; stretches Y–O and Lu–O"}, {"frequency_cm-1": 437, "symmetry": "A", "area_percent_of_strongest": 2, "kinetic_energy_and_motion": "O 98%; stretches Lu–O"}, {"frequency_cm-1": 443, "symmetry": "B1", "area_percent_of_strongest": "<1", "kinetic_energy_and_motion": "O 98%; stretches Lu–O"}, {"frequency_cm-1": 444, "symmetry": "B2", "area_percent_of_strongest": "<1", "kinetic_energy_and_motion": "O 97%; stretches Lu–O"}, {"frequency_cm-1": 445, "symmetry": "B3", "area_percent_of_strongest": "<1", "kinetic_energy_and_motion": "O 98%; stretches Lu–O and Y–O"}, {"frequency_cm-1": 453, "symmetry": "A", "area_percent_of_strongest": "<1", "kinetic_energy_and_motion": "O 96%; stretches Lu–O"}, {"frequency_cm-1": 470, "symmetry": "B2", "area_percent_of_strongest": "<1", "kinetic_energy_and_motion": "O 98%; stretches Lu–O"}, {"frequency_cm-1": 474, "symmetry": "B1", "area_percent_of_strongest": "<1", "kinetic_energy_and_motion": "O 98%; stretches Y–O and Lu–O"}, {"frequency_cm-1": 474, "symmetry": "B3", "area_percent_of_strongest": "<1", "kinetic_energy_and_motion": "O 98%; stretches Y–O and Lu–O"}, {"frequency_cm-1": 482, "symmetry": "B2", "area_percent_of_strongest": 10, "kinetic_energy_and_motion": "O 99%; stretches Lu–O"}, {"frequency_cm-1": 483, "symmetry": "B1", "area_percent_of_strongest": 13, "kinetic_energy_and_motion": "O 99%; stretches Lu–O"}, {"frequency_cm-1": 484, "symmetry": "B3", "area_percent_of_strongest": 11, "kinetic_energy_and_motion": "O 99%; stretches Lu–O"}, {"frequency_cm-1": 501, "symmetry": "B1", "area_percent_of_strongest": "<1", "kinetic_energy_and_motion": "O 99%; stretches Lu–O"}, {"frequency_cm-1": 503, "symmetry": "B3", "area_percent_of_strongest": "<1", "kinetic_energy_and_motion": "O 99%; stretches Lu–O"}, {"frequency_cm-1": 504, "symmetry": "B2", "area_percent_of_strongest": "<1", "kinetic_energy_and_motion": "O 99%; stretches Lu–O"}, {"frequency_cm-1": 522, "symmetry": "A", "area_percent_of_strongest": "<1", "kinetic_energy_and_motion": "O 97%; stretches Lu–O"}, {"frequency_cm-1": 535, "symmetry": "B2", "area_percent_of_strongest": "<1", "kinetic_energy_and_motion": "O 98%; stretches Y–O"}, {"frequency_cm-1": 538, "symmetry": "B1", "area_percent_of_strongest": "<1", "kinetic_energy_and_motion": "O 97%; stretches Y–O and Lu–O"}, {"frequency_cm-1": 541, "symmetry": "B3", "area_percent_of_strongest": "<1", "kinetic_energy_and_motion": "O 98%; stretches Lu–O and Y–O"}, {"frequency_cm-1": 567, "symmetry": "B3", "area_percent_of_strongest": "<1", "kinetic_energy_and_motion": "O 96%; stretches Lu–O"}, {"frequency_cm-1": 568, "symmetry": "B2", "area_percent_of_strongest": "<1", "kinetic_energy_and_motion": "O 96%; stretches Lu–O and Y–O"}, {"frequency_cm-1": 571, "symmetry": "B1", "area_percent_of_strongest": "<1", "kinetic_energy_and_motion": "O 95%; stretches Lu–O"}, {"frequency_cm-1": 577, "symmetry": "A", "area_percent_of_strongest": 9, "kinetic_energy_and_motion": "O 100%; stretches Y–O"}, {"frequency_cm-1": 585, "symmetry": "A", "area_percent_of_strongest": 4, "kinetic_energy_and_motion": "O 100%; stretches Lu–O"}, {"frequency_cm-1": 587, "symmetry": "A", "area_percent_of_strongest": 5, "kinetic_energy_and_motion": "O 100%; stretches Lu–O"}, {"frequency_cm-1": 598, "symmetry": "A", "area_percent_of_strongest": "<1", "kinetic_energy_and_motion": "O 96%; stretches Lu–O"}, {"frequency_cm-1": 600, "symmetry": "A", "area_percent_of_strongest": 1, "kinetic_energy_and_motion": "O 97%; stretches Lu–O"}, {"frequency_cm-1": 602, "symmetry": "B3", "area_percent_of_strongest": 8, "kinetic_energy_and_motion": "O 98%; stretches Lu–O"}, {"frequency_cm-1": 605, "symmetry": "B2", "area_percent_of_strongest": 9, "kinetic_energy_and_motion": "O 98%; stretches Lu–O and Y–O"}, {"frequency_cm-1": 605, "symmetry": "B1", "area_percent_of_strongest": 9, "kinetic_energy_and_motion": "O 97%; stretches Lu–O"}], "optical_modes_by_where_symmetry_allows_them": {"Raman": "27A", "Raman and infrared": "30B1 + 30B2 + 30B3"}, "mean_electronic_permittivity": 3.82}, "structure": {"cell": {"a": 10.451, "b": 10.452, "c": 10.448}, "sites": [["Lu", "4a", 0.2169, 0, 0.25], ["Lu", "4a", 0.7183, 0, 0.25], ["Lu", "4b", 0.25, 0.7181, 0], ["Lu", "4c", 0, 0.25, 0.2828], ["Lu", "4c", 0, 0.25, 0.7809], ["Y", "4b", 0.25, 0.2187, 0], ["Y", "8d", -0.0003, 0.4983, 0.501], ["O", "8d", 0.0966, 0.141, 0.1317], ["O", "8d", 0.1002, 0.3556, 0.6301], ["O", "8d", 0.1302, 0.0993, 0.8552], ["O", "8d", 0.1306, 0.4003, 0.357], ["O", "8d", 0.1412, 0.3717, 0.8986], ["O", "8d", 0.1436, 0.1307, 0.4006]], "relaxed_in": "r²SCAN", "starting_structure": "a guess, made by putting other elements into another crystal's structure, and relaxing or resizing it with learned potentials"}, "ground_state": {"method": "r²SCAN", "program": "dft", "energy_above_hull_meV_per_atom": 2, "magnetic_order": "none"}, "notes_on_the_results": {"notes": ["The line at 384 cm⁻¹ is 92% as strong as the strongest, so a small error could make them change places.", "A spectrum might not resolve the strongest and the lines at 388.4 and 388.7 cm⁻¹. As one line, they would have an efficiency of 72.8 × 10⁻⁹ per cm and steradian, but only vibrations that symmetry makes equal count as one line here.", "In the vibration at 389 cm⁻¹, with the largest move of an atom taken as 0.1 Å, the first-order changes of length include −0.09 to +0.09 Å for Lu–O (2.19 to 2.32 Å long, and changing most at 2.21) and −0.10 to +0.10 Å for Y–O (2.23 to 2.33 Å long, and changing most at 2.26).", "For the three strongest lines, the sites with at least 15% of the kinetic energy are: O2 (31%) and O1 (22%) in the B3 line at 389 cm⁻¹; O3 (25%), O4 (20%), O5 (20%) and O2 (17%) in the B2 line at 384 cm⁻¹; O5 (23%), O6 (18%) and O1 (16%) in the B1 line at 389 cm⁻¹. An element's sites are numbered in the structure's order.", "Polar modes are given at their transverse frequencies, with only the Raman area that is scattered within about 15 cm⁻¹ of those. Their longitudinal and oblique waves scatter at other frequencies, up to 621 cm⁻¹, and are left out of the lines, the total and the shares."]}, "run_times": {"this_property": ["r²SCAN DFPT Γ-point phonons, permittivity and Born charges with their ground state (40 atoms, 3×3×3 k-mesh, further k-points of its own for the field's response): 6.0 min on 16 vCPUs (AMD EPYC).", "r²SCAN DFPT Raman tensors and χ⁽²⁾ with their ground state (40 atoms, 2×2×2 k-mesh, 3×3×3 k-mesh for the density and further k-points of its own for the field's response): 6.7 min on 16 vCPUs (Intel Xeon).", "Together these used 3.4 vCPU-hours."]}}